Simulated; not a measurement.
{"material": "Cmce BaB₂Se₆(001) on P6₃/m Si₃N₄(10-10)", "family": "junctions of semiconductors and insulators", "design": {"substrate": "Si3N4", "film": "BaB2Se6", "fit": 1}, "method": "One abrupt interface between two stoichiometric slabs in vacuum, at 0 K, with the film strained to the substrate. Indices are on the axes of each space group's standard setting. Each crystal was relaxed beforehand in r²SCAN+rVV10 in VASP. The learned potential PET-MAD ranked its faces and endings, and with D3 chose the arrangement, and but for magnetic metals and some other magnets set the film's thinning and inner displacements and each slab's far face, which DFT holds as they are. r²SCAN+rVV10 in our DFT code (PAW, 480 eV, dipole correction) relaxed up to 6 Å on each side of the interface, and the same atoms of each slab alone, for up to three pairs of endings. The values are those of the pair with the highest work of separation less the cost of its two cuts, which is the potential's less what the bare slabs gain in DFT. Band edges are those of the unstrained bulk crystals in HSE06, plus any spin–orbit shift from r²SCAN in VASP, lined up by the atoms' potentials in each slab's middle, and followed to the interface along any field there.", "check_against_measurements": {"summary": "The valence offsets were compared with published measurements on 103 pairs, whatever face was measured, and the conduction offsets on 40, many of them derived from measured gaps. They were 0.91 and 0.93 eV off (root mean square). Half of the valence offsets were within 0.38 eV, but 19 missed by over 1 eV, and the worst by 3.9 eV. Sorted afterwards, those with a face that is said to be made neutral by a partly filled plane, or with a warning of a field, did no better than predicting no change, and those with a gap of over 6 eV were about 1.2 eV off. The work and the dipole are unchecked. About a fifth of the library was added after this comparison: most of its magnets, ordered alloys and semimetals, every crystal of over 24 atoms, and those with Pr, Nd or a noble gas.", "properties": {"valence offset": {"bar": "missed, with a mean error in a change of 0.92 eV, against a bar of 0.35 and 1.76 for predicting no change", "least_change_taken_as_resolved": "0.95 eV"}, "conduction offset": {"bar": "missed, with a mean error in a change of 0.70 eV, against a bar of 0.35 and 1.42 for predicting no change", "least_change_taken_as_resolved": "0.95 eV"}}}, "warnings": ["Nothing tests how far the two crystals would react in time, or whether this interface could be grown. Other faces, endings or oxygen contents can give very different values."], "caution": "Some of these results are doubtful; see the notes after them.", "substrate": {"formula": "Si3N4", "space_group": "P6_3/m", "lattice_lengths_A": [7.597, 7.597, 2.903], "face": "(10-10)", "cells_in_the_ending": 1, "outer_planes_before_relaxing": "Si, N₃ at 0.6 Å, Si at 1.1 Å, Si at 1.5 Å", "on_the_relaxed_bare_face": "each element's outermost atom lies at a depth of 0.0 Å for N and 0.1 Å for Si", "hse06_gap_eV": 5.79, "r2scan_rvv10_gap_without_spin_orbit_coupling_eV": 4.97, "spin_orbit_coupling_included": false, "bare_ionisation_energy_eV": 7.52, "bare_electron_affinity_eV": 1.73}, "film": {"formula": "BaB2Se6", "space_group": "Cmce", "lattice_lengths_A": [11.283, 7.697, 10.299], "face": "(001)", "cells_in_the_ending": 1, "outer_planes_before_relaxing": "Se, Se₂ at 0.5 Å, BaB₂ at 1.4 Å, Se₂ at 2.4 Å", "on_the_relaxed_bare_face": "each element's outermost atom lies at a depth of 0.0 Å for Se, 1.4 Å for B and 1.7 Å for Ba", "note": "The lattice lengths are the unstrained crystal's, and the bare levels the strained film's.", "hse06_gap_eV": 2.59, "r2scan_rvv10_gap_without_spin_orbit_coupling_eV": 1.95, "spin_orbit_coupling_included": true, "bare_ionisation_energy_eV": 6.11, "bare_electron_affinity_eV": 3.52}, "fit": "2 cells of BaB₂Se₆(001) on 4 of Si₃N₄(10-10), with [010] along [1-210], in 88.2 Å² and 240 atoms; the film is strained by +2.9% and −1.3% in the plane and +0.0% along its normal", "values": {"valence_offset_eV": 0.79, "conduction_offset_eV": -2.41, "work_of_separation_J_per_m2": 0.62, "shortest_distance_across_A": 2.42, "interface_dipole_eV": -0.62, "alignment": "straddling (type I), with the lower conduction edge in BaB₂Se₆ and the higher valence edge in BaB₂Se₆"}, "standard_errors": {}, "definitions": {"valence_offset_eV": "The film's valence edge less the substrate's.", "conduction_offset_eV": "The film's conduction edge less the substrate's.", "work_of_separation_J_per_m2": "The energy to part the interface into two relaxed slabs, with the film still strained.", "shortest_distance_across_A": "The shortest distance between an atom of the substrate and one of the film.", "interface_dipole_eV": "How far joining raises the film's levels against the substrate's, from where a common vacuum level puts them."}, "search": ["the learned potential PET-MAD, with D3's dispersion, relaxed 32 placings, and has a work of separation of 0.66 J/m² for this one", "Si₃N₄ ends, before relaxing and in one cell of its face, in Si, N₃ at 0.6 Å, Si at 1.1 Å, Si at 1.5 Å", "BaB₂Se₆ ends, before relaxing and in one cell of its face, in Se, Se₂ at 0.5 Å, BaB₂ at 1.4 Å, Se₂ at 2.4 Å"], "other_endings": [], "bonding": "shortest distance across 2.42 Å (Se–Si, the film's atom first); contacts within 1.17 times their covalent radii and 0.7 Å of both atoms' shortest: Se–Si 3.4 per nm² at 2.42–2.68 Å, Ba–N 3.4 per nm² at 2.72–2.98 Å, Ba–Si 2.3 per nm² at 3.41 Å", "structure": {"cell_A": [[0.0, 7.597, 0.0], [-11.611, 0.0, 0.0], [0.0, 0.0, 51.84]], "symbols": "Si N N N Si Si N N Si Si N N N Si Si N N N Si Si N N Si Si N N N Si Si N N N Si Si N N Si Si N N N Si Si N N N Si Si N N Si Si N N N Si Si N N N Si Si N N Si Si N N N Si Si N N N Si Si N N Si Si N N N Si Si N N N Si Si N N Si Si N N N Si Si N N N Si Si N N Si Si N N N Si Si N N N Si Si N N Si Si N N N Si Si N N N Si Si N N Si Si N N N Si Si N N N Si Si N N Si Si N N N Si Si N N N Si Si N N Si Si N N N Si Se Se Se Ba B B Se Se Se Se Se Se Ba B B Se Se Se Se Se Se Ba B B Se Se Se Se Se Se Ba B B Se Se Se Se Se Se Ba B B Se Se Se Se Se Se Ba B B Se Se Se Se Se Se Ba B B Se Se Se Se Se Se Ba B B Se Se Se", "substrate_atoms": 168, "positions_from_the_learned_potential_A": [[-7.98, 7.37, 6.98], [-6.53, 3.79, 6.8], [-6.53, 6.57, 6.92], [-7.98, 1.39, 7.1], [-6.53, 2.33, 7.51], [-6.53, 5.01, 7.87], [-7.98, 5.27, 8.83], [-6.53, 2.35, 9.26], [-7.98, 2.41, 10.21], [-7.98, 5.4, 10.57], [-6.53, 6.23, 11.01], [-7.98, 1.01, 11.23], [-7.98, 3.8, 11.23], [-6.53, 0.22, 11.72], [-7.98, 3.58, 12.95], [-6.53, 7.6, 13.43], [-6.53, 2.78, 13.45], [-7.98, 5.17, 13.65], [-6.53, 6.0, 14.1], [-6.53, 1.38, 14.48], [-7.98, 1.41, 15.42], [-6.53, 6.19, 15.83], [-7.98, 6.22, 16.77], [-7.98, 1.59, 17.15], [-6.53, 2.43, 17.6], [-7.98, 4.82, 17.8], [-7.98, 0.0, 17.82], [-6.53, 4.01, 18.3], [-7.98, 7.38, 19.53], [-6.54, 3.79, 20.0], [-6.53, 6.57, 20.0], [-7.98, 1.36, 20.26], [-6.54, 2.21, 20.71], [-6.54, 5.18, 21.03], [-7.99, 5.28, 21.98], [-6.54, 2.46, 22.41], [-7.99, 2.6, 23.38], [-7.97, 5.35, 23.72], [-6.52, 6.27, 24.09], [-7.95, 1.05, 24.28], [-8.01, 3.87, 24.45], [-6.52, 0.23, 24.67], [-5.08, 7.37, 6.98], [-3.63, 3.79, 6.8], [-3.63, 6.57, 6.92], [-5.08, 1.39, 7.1], [-3.63, 2.33, 7.51], [-3.63, 5.01, 7.87], [-5.08, 5.27, 8.83], [-3.63, 2.35, 9.26], [-5.08, 2.41, 10.21], [-5.08, 5.4, 10.57], [-3.63, 6.23, 11.01], [-5.08, 1.01, 11.23], [-5.08, 3.8, 11.23], [-3.63, 0.22, 11.72], [-5.08, 3.58, 12.95], [-3.63, 7.6, 13.43], [-3.63, 2.78, 13.45], [-5.08, 5.17, 13.65], [-3.63, 6.0, 14.1], [-3.63, 1.38, 14.48], [-5.08, 1.41, 15.42], [-3.63, 6.19, 15.83], [-5.08, 6.22, 16.77], [-5.08, 1.59, 17.15], [-3.63, 2.43, 17.6], [-5.08, 4.82, 17.8], [-5.08, 0.0, 17.82], [-3.63, 4.01, 18.3], [-5.08, 7.38, 19.53], [-3.63, 3.75, 20.05], [-3.63, 6.58, 20.0], [-5.09, 1.35, 20.27], [-3.63, 2.15, 20.73], [-3.63, 5.18, 21.02], [-5.08, 5.23, 21.93], [-3.63, 2.07, 22.56], [-5.16, 2.62, 23.46], [-5.06, 5.4, 23.66], [-3.63, 6.43, 23.88], [-5.12, 1.11, 24.41], [-5.04, 3.94, 24.4], [-3.63, 0.51, 23.82], [-2.18, 7.37, 6.98], [-0.72, 3.79, 6.8], [-0.73, 6.57, 6.92], [-2.18, 1.39, 7.1], [-0.73, 2.33, 7.51], [-0.73, 5.01, 7.87], [-2.18, 5.27, 8.83], [-0.73, 2.35, 9.26], [-2.18, 2.41, 10.21], [-2.18, 5.4, 10.57], [-0.73, 6.23, 11.01], [-2.18, 1.01, 11.23], [-2.18, 3.8, 11.23], [-0.73, 0.22, 11.72], [-2.18, 3.58, 12.95], [-0.73, 7.6, 13.43], [-0.73, 2.78, 13.45], [-2.18, 5.17, 13.65], [-0.73, 6.0, 14.1], [-0.73, 1.38, 14.48], [-2.18, 1.41, 15.42], [-0.73, 6.19, 15.83], [-2.18, 6.22, 16.77], [-2.18, 1.59, 17.15], [-0.73, 2.43, 17.6], [-2.18, 4.82, 17.8], [-2.18, 0.0, 17.82], [-0.73, 4.01, 18.3], [-2.18, 7.38, 19.53], [-0.71, 3.79, 20.0], [-0.72, 6.57, 20.0], [-2.17, 1.35, 20.27], [-0.72, 2.21, 20.71], [-0.71, 5.18, 21.03], [-2.17, 5.23, 21.93], [-0.72, 2.46, 22.41], [-2.09, 2.62, 23.46], [-2.2, 5.4, 23.67], [-0.74, 6.28, 24.09], [-2.14, 1.11, 24.41], [-2.22, 3.94, 24.4], [-0.74, 0.24, 24.67], [-10.89, 7.37, 6.98], [-9.43, 3.79, 6.8], [-9.44, 6.57, 6.92], [-10.89, 1.39, 7.1], [-9.43, 2.33, 7.51], [-9.43, 5.01, 7.87], [-10.88, 5.27, 8.83], [-9.43, 2.35, 9.26], [-10.88, 2.41, 10.21], [-10.89, 5.4, 10.57], [-9.44, 6.23, 11.01], [-10.89, 1.01, 11.23], [-10.89, 3.8, 11.23], [-9.43, 0.22, 11.72], [-10.89, 3.58, 12.95], [-9.43, 7.6, 13.43], [-9.43, 2.78, 13.45], [-10.89, 5.17, 13.65], [-9.43, 6.0, 14.1], [-9.43, 1.38, 14.48], [-10.89, 1.41, 15.42], [-9.43, 6.19, 15.83], [-10.89, 6.22, 16.77], [-10.89, 1.59, 17.15], [-9.43, 2.43, 17.6], [-10.89, 4.82, 17.8], [-10.89, 0.0, 17.82], [-9.43, 4.01, 18.3], [-10.89, 7.38, 19.53], [-9.43, 3.8, 20.01], [-9.43, 6.58, 20.01], [-10.88, 1.36, 20.26], [-9.43, 2.21, 20.71], [-9.43, 5.19, 21.04], [-10.88, 5.28, 21.98], [-9.43, 2.43, 22.42], [-10.88, 2.6, 23.38], [-10.9, 5.35, 23.72], [-9.43, 6.25, 24.27], [-10.91, 1.05, 24.28], [-10.87, 3.87, 24.45], [-9.43, 0.3, 24.63], [-9.46, 5.36, 45.04], [-7.31, 2.97, 44.67], [-0.01, 2.97, 44.67], [-3.66, 4.48, 43.26], [-10.76, 4.52, 43.68], [-8.16, 4.52, 43.68], [-0.42, 5.83, 42.77], [-6.9, 5.83, 42.76], [-9.46, 3.93, 42.15], [-9.45, 7.51, 39.9], [-6.04, 5.89, 39.43], [-1.26, 5.89, 39.43], [-9.46, 4.46, 38.47], [-2.34, 4.46, 38.46], [-4.96, 4.45, 38.47], [-1.25, 3.03, 37.5], [-6.05, 3.04, 37.5], [-9.46, 1.4, 37.03], [-9.46, 5.2, 34.76], [-7.06, 3.03, 34.29], [-0.24, 3.04, 34.28], [-3.64, 4.45, 33.32], [-10.76, 4.46, 33.31], [-8.14, 4.46, 33.33], [-0.23, 5.89, 32.35], [-7.07, 5.88, 32.35], [-9.44, 3.71, 31.88], [-9.43, 7.51, 29.55], [-6.01, 6.06, 29.12], [-1.24, 6.08, 29.13], [-9.43, 4.48, 26.68], [-2.33, 4.64, 28.21], [-4.92, 4.63, 28.2], [-1.32, 3.17, 27.19], [-5.92, 3.17, 27.18], [-9.43, 1.36, 26.8], [-3.66, 1.57, 45.04], [-1.5, 6.76, 44.67], [-5.82, 6.77, 44.67], [-9.46, 0.68, 43.26], [-4.95, 0.72, 43.68], [-2.36, 0.72, 43.68], [-6.22, 2.03, 42.77], [-1.1, 2.03, 42.76], [-3.66, 0.13, 42.15], [-3.64, 3.71, 39.9], [-0.23, 2.09, 39.43], [-7.07, 2.09, 39.43], [-3.66, 0.66, 38.47], [-8.14, 0.66, 38.46], [-10.76, 0.66, 38.47], [-7.06, 6.83, 37.5], [-0.24, 6.83, 37.5], [-3.66, 5.2, 37.03], [-3.66, 1.4, 34.76], [-1.25, 6.82, 34.29], [-6.04, 6.84, 34.28], [-9.45, 0.66, 33.32], [-4.95, 0.66, 33.31], [-2.34, 0.66, 33.33], [-6.03, 2.09, 32.35], [-1.26, 2.08, 32.35], [-3.64, 7.5, 31.88], [-3.63, 3.96, 29.71], [-0.17, 2.28, 29.11], [-7.07, 2.27, 29.1], [-3.63, 0.87, 28.49], [-8.08, 0.76, 28.23], [-10.78, 0.77, 28.24], [-7.04, 6.98, 27.14], [-0.22, 6.99, 27.15], [-3.62, 5.47, 26.89]], "relaxed_positions_A": [[-7.98, 7.37, 6.98], [-6.53, 3.79, 6.8], [-6.53, 6.57, 6.92], [-7.98, 1.39, 7.1], [-6.53, 2.33, 7.51], [-6.53, 5.01, 7.87], [-7.98, 5.27, 8.83], [-6.53, 2.35, 9.26], [-7.98, 2.41, 10.21], [-7.98, 5.4, 10.57], [-6.53, 6.23, 11.01], [-7.98, 1.01, 11.23], [-7.98, 3.8, 11.23], [-6.53, 0.22, 11.72], [-7.98, 3.58, 12.95], [-6.53, 7.6, 13.43], [-6.53, 2.78, 13.45], [-7.98, 5.17, 13.65], [-6.53, 6.0, 14.1], [-6.53, 1.38, 14.48], [-7.98, 1.41, 15.42], [-6.53, 6.19, 15.83], [-7.98, 6.22, 16.77], [-7.98, 1.59, 17.15], [-6.53, 2.43, 17.6], [-7.98, 4.82, 17.8], [-7.98, 0.0, 17.82], [-6.53, 4.01, 18.3], [-7.98, 7.38, 19.53], [-6.54, 3.79, 20.0], [-6.53, 6.57, 20.0], [-7.98, 1.36, 20.26], [-6.54, 2.21, 20.71], [-6.54, 5.18, 21.03], [-7.99, 5.27, 21.99], [-6.54, 2.46, 22.43], [-7.98, 2.61, 23.4], [-7.97, 5.36, 23.73], [-6.51, 6.28, 24.08], [-7.95, 1.06, 24.32], [-8.01, 3.88, 24.46], [-6.51, 0.24, 24.65], [-5.08, 7.37, 6.98], [-3.63, 3.79, 6.8], [-3.63, 6.57, 6.92], [-5.08, 1.39, 7.1], [-3.63, 2.33, 7.51], [-3.63, 5.01, 7.87], [-5.08, 5.27, 8.83], [-3.63, 2.35, 9.26], [-5.08, 2.41, 10.21], [-5.08, 5.4, 10.57], [-3.63, 6.23, 11.01], [-5.08, 1.01, 11.23], [-5.08, 3.8, 11.23], [-3.63, 0.22, 11.72], [-5.08, 3.58, 12.95], [-3.63, 7.6, 13.43], [-3.63, 2.78, 13.45], [-5.08, 5.17, 13.65], [-3.63, 6.0, 14.1], [-3.63, 1.38, 14.48], [-5.08, 1.41, 15.42], [-3.63, 6.19, 15.83], [-5.08, 6.22, 16.77], [-5.08, 1.59, 17.15], [-3.63, 2.43, 17.6], [-5.08, 4.82, 17.8], [-5.08, 0.0, 17.82], [-3.63, 4.01, 18.3], [-5.08, 7.38, 19.53], [-3.63, 3.75, 20.04], [-3.63, 6.57, 20.0], [-5.09, 1.35, 20.27], [-3.63, 2.15, 20.73], [-3.63, 5.18, 21.02], [-5.09, 5.22, 21.94], [-3.63, 2.08, 22.56], [-5.16, 2.63, 23.47], [-5.06, 5.4, 23.67], [-3.63, 6.43, 23.87], [-5.11, 1.12, 24.42], [-5.04, 3.94, 24.42], [-3.63, 0.51, 23.83], [-2.18, 7.37, 6.98], [-0.72, 3.79, 6.8], [-0.73, 6.57, 6.92], [-2.18, 1.39, 7.1], [-0.73, 2.33, 7.51], [-0.73, 5.01, 7.87], [-2.18, 5.27, 8.83], [-0.73, 2.35, 9.26], [-2.18, 2.41, 10.21], [-2.18, 5.4, 10.57], [-0.73, 6.23, 11.01], [-2.18, 1.01, 11.23], [-2.18, 3.8, 11.23], [-0.73, 0.22, 11.72], [-2.18, 3.58, 12.95], [-0.73, 7.6, 13.43], [-0.73, 2.78, 13.45], [-2.18, 5.17, 13.65], [-0.73, 6.0, 14.1], [-0.73, 1.38, 14.48], [-2.18, 1.41, 15.42], [-0.73, 6.19, 15.83], [-2.18, 6.22, 16.77], [-2.18, 1.59, 17.15], [-0.73, 2.43, 17.6], [-2.18, 4.82, 17.8], [-2.18, 0.0, 17.82], [-0.73, 4.01, 18.3], [-2.18, 7.38, 19.53], [-0.71, 3.79, 20.0], [-0.72, 6.57, 20.0], [-2.17, 1.35, 20.27], [-0.72, 2.21, 20.71], [-0.71, 5.18, 21.03], [-2.17, 5.22, 21.94], [-0.72, 2.46, 22.43], [-2.1, 2.63, 23.47], [-2.2, 5.4, 23.67], [-0.74, 6.28, 24.08], [-2.15, 1.12, 24.43], [-2.21, 3.94, 24.42], [-0.75, 0.24, 24.65], [-10.89, 7.37, 6.98], [-9.43, 3.79, 6.8], [-9.44, 6.57, 6.92], [-10.89, 1.39, 7.1], [-9.43, 2.33, 7.51], [-9.43, 5.01, 7.87], [-10.88, 5.27, 8.83], [-9.43, 2.35, 9.26], [-10.88, 2.41, 10.21], [-10.89, 5.4, 10.57], [-9.44, 6.23, 11.01], [-10.89, 1.01, 11.23], [-10.89, 3.8, 11.23], [-9.43, 0.22, 11.72], [-10.89, 3.58, 12.95], [-9.43, 7.6, 13.43], [-9.43, 2.78, 13.45], [-10.89, 5.17, 13.65], [-9.43, 6.0, 14.1], [-9.43, 1.38, 14.48], [-10.89, 1.41, 15.42], [-9.43, 6.19, 15.83], [-10.89, 6.22, 16.77], [-10.89, 1.59, 17.15], [-9.43, 2.43, 17.6], [-10.89, 4.82, 17.8], [-10.89, 0.0, 17.82], [-9.43, 4.01, 18.3], [-10.89, 7.38, 19.53], [-9.43, 3.8, 20.02], [-9.43, 6.57, 20.0], [-10.88, 1.36, 20.26], [-9.43, 2.21, 20.72], [-9.43, 5.19, 21.04], [-10.88, 5.27, 21.99], [-9.43, 2.42, 22.44], [-10.88, 2.61, 23.4], [-10.9, 5.36, 23.73], [-9.43, 6.27, 24.28], [-10.92, 1.06, 24.32], [-10.86, 3.88, 24.46], [-9.43, 0.32, 24.68], [-9.46, 5.41, 45.0], [-7.3, 3.01, 44.64], [-0.01, 3.02, 44.63], [-3.66, 4.53, 43.23], [-10.76, 4.57, 43.64], [-8.16, 4.56, 43.64], [-0.41, 5.88, 42.73], [-6.9, 5.88, 42.73], [-9.46, 3.97, 42.11], [-9.44, 7.55, 39.87], [-6.03, 5.93, 39.4], [-1.26, 5.93, 39.4], [-9.46, 4.5, 38.43], [-2.34, 4.5, 38.42], [-4.95, 4.5, 38.43], [-1.25, 3.07, 37.46], [-6.04, 3.08, 37.47], [-9.46, 1.45, 36.99], [-9.46, 5.24, 34.72], [-7.05, 3.07, 34.25], [-0.23, 3.08, 34.24], [-3.64, 4.5, 33.28], [-10.76, 4.5, 33.27], [-8.14, 4.5, 33.29], [-0.22, 5.94, 32.31], [-7.07, 5.93, 32.32], [-9.44, 3.75, 31.84], [-9.43, 7.48, 29.52], [-6.03, 6.05, 29.12], [-1.22, 6.05, 29.12], [-9.44, 4.51, 26.69], [-2.33, 4.64, 28.2], [-4.92, 4.63, 28.19], [-1.32, 3.18, 27.15], [-5.93, 3.17, 27.14], [-9.43, 1.41, 26.84], [-3.65, 1.61, 45.0], [-1.5, 6.81, 44.64], [-5.81, 6.81, 44.63], [-9.46, 0.73, 43.23], [-4.95, 0.77, 43.64], [-2.36, 0.77, 43.64], [-6.22, 2.08, 42.73], [-1.09, 2.08, 42.73], [-3.65, 0.17, 42.11], [-3.64, 3.75, 39.87], [-0.23, 2.13, 39.4], [-7.06, 2.13, 39.4], [-3.65, 0.7, 38.43], [-8.14, 0.71, 38.42], [-10.76, 0.7, 38.43], [-7.05, 6.87, 37.46], [-0.24, 6.88, 37.47], [-3.65, 5.25, 36.99], [-3.65, 1.45, 34.72], [-1.25, 6.87, 34.25], [-6.04, 6.88, 34.24], [-9.45, 0.7, 33.28], [-4.95, 0.7, 33.27], [-2.33, 0.7, 33.29], [-6.03, 2.14, 32.31], [-1.26, 2.13, 32.32], [-3.63, 7.55, 31.84], [-3.63, 3.95, 29.7], [-0.26, 2.23, 29.1], [-6.99, 2.23, 29.1], [-3.63, 0.9, 28.47], [-8.07, 0.76, 28.23], [-10.8, 0.76, 28.23], [-7.04, 6.97, 27.13], [-0.22, 6.97, 27.13], [-3.62, 5.51, 26.9]], "largest_force_eV_per_A": 0.026}, "notes_on_the_results": {"warnings": ["The slab of Si₃N₄ carries a field, by which its levels are put 0.15 eV higher at the interface than in its middle. The values are less sure for that.", "Alone, the slab of Si₃N₄ has states deep in its gap, as a face that isn't fully reconstructed does. Its bare levels, the dipole and the work may therefore be far from a real surface's, and so may the line-up where the crystals hardly bond.", "The joined cell has rearranged, moving an atom of Ba in BaB₂Se₆ by 1.4 Å, and another search could end elsewhere."]}, "run_times": ["structure search with the learned potential PET-MAD and D3 (240 atoms): 822 s on 16 vCPUs (AMD EPYC).", "r²SCAN+rVV10 potentials and edges of a bulk crystal in our DFT code, 2 runs (14 to 18 atoms): 7 s each on 16 vCPUs (AMD EPYC).", "HSE06 band edges of a bulk crystal in our DFT code, 2 runs (14 to 18 atoms): 12 to 23 s each on 16 vCPUs (AMD EPYC, Intel Xeon).", "r²SCAN+rVV10 relaxation of a slab in our DFT code, 3 runs (72 to 240 atoms): 79 to 757 s each on 16 vCPUs (AMD EPYC, Intel Xeon).", "r²SCAN+rVV10 single point of a slab in our DFT code, 3 runs (72 to 240 atoms): 59 to 248 s each on 16 vCPUs (AMD EPYC)."]}